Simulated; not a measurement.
{"formula": "La21V8C12Bi7", "space_group": "Fm-3m", "property": "a calculation that gave no result", "of": {"calculation": "small strains"}, "method": {"name": "small strains, for the crystal as relaxed in r²SCAN", "program": "The DFT code for the ground state"}, "notes": ["The remaining notes are on the crystal's structure and ground state.", "r²SCAN can give a metal moments that are too large, or that the real one lacks, and can choose the wrong order."], "structure": {"cell": {"a": 16.809}, "sites": [["La", "4a", 0, 0, 0], ["La", "32f", 0.1368, 0.1368, 0.1368], ["La", "48i", 0.5, 0.1706, 0.1706], ["V", "32f", 0.3049, 0.3049, 0.3049], ["C", "48g", 0.104, 0.25, 0.25], ["Bi", "4b", 0.5, 0.5, 0.5], ["Bi", "24e", 0.2073, 0, 0]], "relaxed_in": "r²SCAN", "starting_structure": "a guess, made by putting other elements into another crystal's structure, and relaxing or resizing it with learned potentials"}, "ground_state": {"method": "r²SCAN", "program": "dft", "energy_above_hull_meV_per_atom": 0, "magnetic_order": "antiferromagnetic"}, "notes_on_the_results": {"notes": ["A strained cell's calculation didn't finish."]}, "run_times": {"this_calculation": ["r²SCAN relaxation in a fixed cell for the elastic constants (48 atoms, 6×6×6 k-mesh, spin-polarised, 6 steps): 6.4 h on 16 vCPUs (Intel Xeon).", "r²SCAN relaxation in a fixed cell for the elastic constants, 2 runs (48 atoms, 6×6×6 k-mesh, spin-polarised): 4.2 min (3 steps) and 8.7 min (6 steps) on 16 vCPUs (Intel Xeon).", "r²SCAN relaxation in a fixed cell for the elastic constants, unfinished (48 atoms, 6×6×6 k-mesh, spin-polarised): 7.8 h on 16 vCPUs (Intel Xeon).", "Together these used 230 vCPU-hours."]}}